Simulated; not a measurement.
{"formula": "MnPd6Pt", "space_group": "Fm-3m", "property": "magnetocrystalline anisotropy and orbital moments", "method": {"name": "r²SCAN with spin–orbit coupling, by second variation with a local stand-in for r²SCAN's exchange–correlation kernel in the spins' response", "program": "dft", "known_error": "We haven't tested its orbital moments against measurements."}, "notes": ["Orbital moments are means over a site's atoms, within atomic spheres, in second variation, and positive where parallel to the atom's spin.", "The finest k-mesh has 343 points, with 76 empty bands and a smearing of 0.1 eV.", "The remaining notes are on the crystal's structure and ground state.", "r²SCAN can give a metal moments that are too large, or that the real one lacks, and can choose the wrong order."], "values": {"anisotropy_constant_MJ_per_m3": null, "spin_magnetisation_T": 0.65, "orbital_moments_μB": {"spins along a": {"Mn": 0.005, "Pd": 0.021, "Pt": 0.127}}}, "structure": {"cell": {"a": 7.819}, "sites": [["Mn", "4a", 0, 0, 0], ["Pd", "24d", 0, 0.25, 0.25], ["Pt", "4b", 0.5, 0.5, 0.5]], "relaxed_in": "r²SCAN", "starting_structure": "a guess, made by putting other elements into another crystal's structure, and relaxing or resizing it with learned potentials"}, "ground_state": {"method": "r²SCAN", "program": "dft", "energy_above_hull_meV_per_atom": 0, "magnetic_order": "ferromagnetic"}, "notes_on_the_results": {"notes": ["Spin–orbit coupling is added to the collinear state by second variation. In r²SCAN the spin moments within atomic spheres are Mn 4.29, Pd 0.34, Pt 0.37 μB.", "The crystal and its order are cubic, so to second order in the coupling no direction is favoured. The fourth-order constant that is left isn't calculated. In a metal it is usually some hundredths of a MJ/m³, but can be much more where an atom has a large orbital moment."]}, "run_times": {"this_property": ["r²SCAN single point with force-theorem magnetic anisotropy (8 atoms, 7×7×7 k-mesh, spin-polarised): 43 s on 4 vCPUs (AMD EPYC)."]}}